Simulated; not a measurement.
{"property": "ideal tensile strength", "host": "RhAl", "host_structure": "B2", "load": "tension along [1 1 0]", "series": ["Ideal strengths of B2 RhAl", "The ideal strength of B2 crystals in tension along [1 1 0]"], "definition": "The crystal is stretched along [1 1 0], which is z, with its atoms and the other five stresses relaxed. The x axis is along [0 0 1]. The ideal strength is the first peak of the true stress against the engineering strain, along a path that keeps the cell's periodicity and the symmetry that the load leaves. It is an upper bound for a crystal with no defects, and real ones usually fail far below it.", "method": "r²SCAN, PBEsol and RPBE each relaxed the crystal and followed its own path, in VASP 6.6.1 (a patched build), in a cell of 2 atoms with 5,488 k-points and Methfessel–Paxton smearing of 0.2 eV. All values are from plane waves to 600 eV and the PAW datasets Rh_sv_GW and Al. Stresses were corrected for the basis's Pulay stress. An optimiser of ours relaxed whatever the load's symmetry leaves free, until what was left should change the stress by about 1% or 0.02 GPa, though a point, even the peak, can be some 6% high where the crystal is about to give way. The highest point was then nudged, within that symmetry, and relaxed again more tightly. A fall of under 2% or 0.12 GPa isn't counted as a peak. The peak is the highest calculated point, so its strain can be off by half a step, and its stress can be about 2% low. The runs had no spin, and at the highest stress a start from parallel moments found no lower state. r²SCAN's path was tested near its highest stress, and further back if it was unstable there. The test took the phonons by finite displacements (Phonopy), at the 16 wavevectors of a supercell of 32 atoms with 192 k-points, and long waves in every direction from the elastic constants under that stress. It misses instabilities at other wavevectors, and any that has healed by that strain. Wavevectors are in the conventional cell's reciprocal vectors. A long wave's stiffness isn't given where a phonon at Γ is imaginary. There is no spin–orbit coupling, zero-point motion or temperature.", "known_errors": "On the cases calculated so far, the main method missed its check against published measurements, most of them taken from abstracts or at second hand: the limit in tension should be at least the strength of the best whiskers, nanowires and sheets, and was 2.4 times that at the median of 31 axes. But it was over 10% below in 5, mostly fcc metals along [1 1 0], whose measurements are themselves doubtful. Over all, the order was right in 84% of the pairs whose measurements differ by over 30%. In a sample of cases, a finer k-mesh with less smearing moved most peaks by under 1%, but several metals' by up to 7%. Where a curve pauses, the mesh can also decide whether that pause counts as the first peak, and so change the value severalfold. Single points in a second code, our DFT code, on the same structures gave most peak stresses within 2%, and all over 1 GPa within 6%. A metal's first slope is less certain than its peak. ", "peak_stress_GPa": {"r2SCAN": 34.1, "PBEsol": 33.8, "RPBE": 28.3}, "agreement": "The methods span 5.8 GPa, or 18% of their mean size.", "strain_at_the_peak_percent": {"r2SCAN": 25.0, "PBEsol": 25.0, "RPBE": 22.5}, "how_the_path_ends": {"r2SCAN, PBEsol and RPBE": "The stress passes through a smooth peak."}, "earlier_instability": "In r²SCAN the path becomes unstable at about 7.5% strain and 19.1 GPa, which is 56% of its highest stress, by a long elastic wave that runs along about (0, -1, 0) in x, y and z and moves the atoms along (0, 0, 1). Beyond that the crystal would leave this path. It may fail there, or turn into a less symmetric form that carries more, which wasn't followed.", "peak_stress_over_modulus_under_this_load_r2SCAN": 0.112, "unstrained_crystal": {"space_group": "Pm-3m (221)", "conventional_cell_to_which_the_indices_refer": {"r2SCAN": {"a_ang": 2.976}, "PBEsol": {"a_ang": 2.973}, "RPBE": {"a_ang": 3.019}}, "modulus_under_this_load_from_the_elastic_constants_r2SCAN_GPa": 305, "the_same_from_a_parabola_through_the_path's_first_three_points_r2SCAN_GPa": 309, "structure_r2SCAN": {"cell_ang": [[0.0, 2.105, 2.105], [0.0, -2.105, 2.105], [2.976, 0.0, 0.0]], "atoms_ang": ["Rh 0.000 0.000 0.000", "Al 1.488 0.000 2.105"]}}, "path_r2SCAN": {"columns": ["strain_percent", "stress_GPa", "energy_meV_per_atom", "volume_change_percent", "strain_along_x_percent", "strain_along_y_percent", "the_Rh–Al_bond_that_stretches_most_ang"], "rows": ["0.0 | 0.0 | 0.0 | 0.0 | 0.0 | 0.0 | 2.578", "1.0 | 3.02 | 1.3 | 0.5 | -0.3 | -0.2 | 2.593", "2.5 | 7.29 | 7.6 | 1.3 | -0.6 | -0.6 | 2.616", "5.0 | 13.7 | 28.9 | 2.7 | -1.1 | -1.2 | 2.656", "7.5 | 19.0 | 61.8 | 4.2 | -1.5 | -1.6 | 2.696", "10.0 | 23.6 | 104.3 | 5.7 | -1.8 | -2.1 | 2.738", "12.5 | 27.3 | 154.5 | 7.4 | -2.0 | -2.6 | 2.781", "15.0 | 30.1 | 210.8 | 9.1 | -2.1 | -3.0 | 2.825", "17.5 | 32.0 | 271.3 | 10.9 | -2.2 | -3.5 | 2.87", "20.0 | 33.3 | 334.7 | 12.7 | -2.2 | -4.0 | 2.915", "22.5 | 34.0 | 399.7 | 14.5 | -2.2 | -4.5 | 2.961", "25.0 | 34.1 | 465.2 | 16.4 | -2.1 | -4.9 | 3.007", "27.5 | 33.7 | 530.2 | 18.3 | -2.0 | -5.4 | 3.054", "30.0 | 32.8 | 593.7 | 20.2 | -1.7 | -6.0 | 3.103"]}, "tests_of_stability_r2SCAN": {"columns": ["strain_percent", "lowest_phonon", "stiffness_of_the_softest_long_wave_GPa"], "rows": ["7.5 | 3.02 THz at q = (0, 0, 0.5) | 0.5", "10.0 | 2.60 THz at q = (0, 0, 0.5) | -27.4", "12.5 | 2.16 THz at q = (0, 0, 0.5) | -46.0", "20.0 | 3.56i THz at Γ | –"]}, "path_PBEsol_strain_percent_and_stress_GPa": "0.0 0.0; 1.0 2.91; 2.5 7.04; 5.0 13.2; 7.5 18.5; 10.0 23.0; 12.5 26.6; 15.0 29.4; 17.5 31.4; 20.0 32.7; 22.5 33.6; 25.0 33.8; 27.5 33.5; 30.0 32.9", "path_RPBE_strain_percent_and_stress_GPa": "0.0 0.01; 1.0 2.5; 2.5 6.07; 5.0 11.4; 7.5 16.0; 10.0 19.8; 12.5 22.9; 15.0 25.1; 17.5 26.7; 20.0 27.8; 22.5 28.3; 25.0 28.3; 27.5 27.9; 30.0 27.2", "at_the_highest_stress_r2SCAN": {"space_group": "Cmmm (65)", "stresses_xx_yy_zz_yz_xz_xy_GPa_tension_positive": [-0.02, 0.01, 34.1, 0.0, 0.0, 0.0], "bonds_in_the_cell_with_their_lengths_unstrained_and_here_ang": ["4 Rh–Al: 2.58 to 3.01", "2 Rh–Rh: 2.98 to 3.31", "2 Al–Al: 2.98 to 3.31", "1 Rh–Rh: 2.98 to 2.91", "1 Al–Al: 2.98 to 2.91", "4 Rh–Al: 2.58 to 2.48"], "structure": {"cell_ang": [[0.0, 2.002, 2.631], [0.0, -2.002, 2.631], [2.914, 0.0, 0.0]], "atoms_ang": ["Rh 0.000 0.000 0.000", "Al 1.457 0.000 2.631"]}}, "run_times": ["r²SCAN relaxation of the crystal, in VASP (2 atoms): 193 s on 16 vCPUs (AMD EPYC).", "r²SCAN relaxations along the path, in VASP (2 atoms): 1,175 s on 16 vCPUs (AMD EPYC).", "r²SCAN single point at the peak, and a trial of moments, in VASP (2 atoms): 280 s on 16 vCPUs (AMD EPYC).", "r²SCAN phonons and stiffness of the unstrained crystal, in VASP (32 atoms): 1,922 s on 32 vCPUs (AMD EPYC).", "r²SCAN phonons and stiffness of the strained crystal, in VASP, 4 runs (32 atoms): 4,678 to 5,435 s each on 32 vCPUs (AMD EPYC).", "PBEsol relaxation of the crystal, in VASP (2 atoms): 26 s on 16 vCPUs (Intel Xeon).", "PBEsol relaxations along the path, in VASP (2 atoms): 508 s on 16 vCPUs (AMD EPYC).", "RPBE relaxation of the crystal, in VASP (2 atoms): 26 s on 16 vCPUs (AMD EPYC).", "RPBE relaxations along the path, in VASP (2 atoms): 609 s on 16 vCPUs (Intel Xeon)."]}